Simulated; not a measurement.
{"formula": "Tl3LaTe2O9", "space_group": "P6_3/mmc", "property": "Bader charges", "method": {"name": "r²SCAN, with Bader's analysis of the density", "program": "our DFT code", "known_error": "In our tests on over 100 crystals, our DFT code's and VASP's mean charges of an element differed by 0.01 e in the median, and by about 0.3 e at most, in perchlorates, where our DFT code's match a calculation with all the electrons."}, "notes": ["Sites are numbered by element in the order of the structure's list, and are given only where an element's atoms differ by 0.05 e or more.", "A Bader charge is not an oxidation state: in a salt it's usually smaller, and in an alloy it also counts how the atoms share the space.", "Our own script averages the atoms' charges, and gives any maximum of the density on a bond between two like atoms of a non-metal or metalloid to those atoms.", "The values leave out spin–orbit coupling.", "The remaining notes are on the crystal's structure and ground state.", "The gap in r²SCAN is typically 20 to 30% too narrow, by our tests."], "structure": {"cell": {"a": 6.19, "c": 14.94}, "sites": [["Tl", "2b", 0, 0, 0.25], ["Tl", "4f", "1/3", "2/3", 0.1112], ["La", "2a", 0, 0, 0], ["Te", "4f", "1/3", "2/3", 0.6544], ["O", "6h", 0.5316, 0.0632, 0.25], ["O", "12k", 0.1821, 0.3642, 0.5918]], "relaxed_in": "r²SCAN", "starting_structure": "a guess, made by putting other elements into another crystal's structure, and relaxing or resizing it with learned potentials"}, "values": {"mean_charges_e": {"Tl": 0.8, "La": 2.26, "Te": 3.35, "O": -1.26}, "charges_of_unlike_sites_e": {"O1": -1.22, "O2": -1.28}, "mean_basin_volumes_Å3": {"Tl": 27.0, "La": 18.2, "Te": 8.8, "O": 14.6}}, "ground_state": {"method": "r²SCAN", "program": "our DFT code", "energy_above_hull_meV_per_atom": 17, "magnetic_order": "none"}, "run_times": {"this_property": ["Our DFT code, r²SCAN single point with Bader charges (30 atoms, 108 k-points): 43 s on 4 vCPUs (Intel Xeon)."]}}